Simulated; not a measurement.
{"series": "Adsorption of AlCl3 on anatase TiO₂(001)", "what_changes": "how the surface is ended", "about": "These values are gathered from the members' own records, and the series may have further members that aren't given here. A pair of members is compared in the methods that have both. The methods disagree on it if two put it in opposite orders, each by more than any stated margin, and it's otherwise too close to tell if one is within that margin. Signs are counted likewise. A percentage is null where the mean size is within the margin. Agreement between methods doesn't show that they're right.", "quantities": [{"quantity": "adsorption energy, in eV", "methods_and_checks": ["Plane-wave PAW DFT, with one adsorbate in a periodic slab's cell. A learned potential proposed the poses, r²SCAN+rVV10 relaxed the best, and the other functionals took its lowest structure, which they relaxed again on metals and left as it was elsewhere, so another form may be lower in them. Each value is for the lowest structure found in which the adsorbate stays whole, counted from the clean slab and the free adsorbate, and is negative for binding. A member that reacted in every start, or in effect in its lowest structure, is missing. Reactions weren't searched for and no barrier was calculated, so a member with no remark on a lower product may be only metastable too. Members can also differ in their cell, as each one's coverage shows, and unlike surfaces in their slab's thickness and in how fully they're ended."], "members": [{"member": "bare anatase TiO₂(001)", "note": "0.8 per nm²; Cl bonded to the surface's Ti at 2.34 Å, with 2 Al–Cl bonds much stretched, with 2 Ti–O bonds of the slab opened; counted from a metastable form of the clean slab; counted from the monomer, though its vapour can be largely dimers; its class is unchecked against measurements; its own record has a doubt", "r²SCAN+rVV10": -4.49, "rev-vdW-DF2": -3.96, "RPBE-D3": -3.7, "HSE06-D3": -4.83, "ωB97M-V": -4.44}, {"member": "fluorinated anatase TiO₂(001), with 4.7 terminal F per nm²", "note": "0.8 per nm²; Cl bonded to the surface's Ti at 2.42 Å; counted from the monomer, though its vapour can be largely dimers; its class is unchecked against measurements", "r²SCAN+rVV10": -1.97, "rev-vdW-DF2": -1.43, "RPBE-D3": -0.95, "HSE06-D3": -1.62, "ωB97M-V": -1.82}, {"member": "hydroxylated anatase TiO₂(001), with 4.7 terminal OH per nm²", "note": "0.8 per nm²; Al bonded to the surface's O at 1.81 Å, hydrogen-bonded; counted from the monomer, though its vapour can be largely dimers; its class is unchecked against measurements", "r²SCAN+rVV10": -2.22, "rev-vdW-DF2": -2.0, "RPBE-D3": -1.97, "HSE06-D3": -2.39, "ωB97M-V": -2.2}], "agreement": {"margin": 0.05, "all methods": {"on_each_member's_sign": {"agree": 3, "disagree": 0}, "on_each_pair's_order": {"agree": 3, "disagree": 0}}, "rev-vdW-DF2 against r²SCAN+rVV10": {"on_each_member's_sign": {"agree": 3, "disagree": 0}, "on_each_pair's_order": {"agree": 3, "disagree": 0}, "mean_difference": 0.43, "mean_absolute_difference_as_percent_of_the_mean_size": 14.9, "mean_absolute_difference_in_changes_between_members_as_percent_of_their_mean_size": 12.7}, "RPBE-D3 against r²SCAN+rVV10": {"on_each_member's_sign": {"agree": 3, "disagree": 0}, "on_each_pair's_order": {"agree": 3, "disagree": 0}, "mean_difference": 0.687, "mean_absolute_difference_as_percent_of_the_mean_size": 23.7, "mean_absolute_difference_in_changes_between_members_as_percent_of_their_mean_size": 30.6}, "HSE06-D3 against r²SCAN+rVV10": {"on_each_member's_sign": {"agree": 3, "disagree": 0}, "on_each_pair's_order": {"agree": 3, "disagree": 0}, "mean_difference": -0.0533, "mean_absolute_difference_as_percent_of_the_mean_size": 9.9, "mean_absolute_difference_in_changes_between_members_as_percent_of_their_mean_size": 27.4}, "ωB97M-V against r²SCAN+rVV10": {"on_each_member's_sign": {"agree": 3, "disagree": 0}, "on_each_pair's_order": {"agree": 3, "disagree": 0}, "mean_difference": 0.0733, "mean_absolute_difference_as_percent_of_the_mean_size": 2.5, "mean_absolute_difference_in_changes_between_members_as_percent_of_their_mean_size": 5.2}}}]}